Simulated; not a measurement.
{"reaction": "CoCl2 + CH3OH → Co(CH3O)Cl + HCl", "what": "Protolysis in the gas: the CH3O of CH3OH takes the place of Cl on Co, and that leaves with its H.", "about": "One reaction of two uncharged molecules in the gas. The first is a precursor for atomic layer or chemical vapour deposition, a fragment of one or the product of its earlier exchanges, and the other a co-reactant, etchant, by-product or radical that it may meet. Such reactions run where doses overlap, and are only analogues of those on a surface. The reaction was listed by rule, so the same pair may react faster in another way, and its molecules may never have been made. Each is taken as a monomer, though some, such as BH3 and many of Al's, dimerise. Formulas show which atoms are joined, and no multiple bonds.", "method": {"program": "PySCF 2.15.1, in Gaussian basis sets with density fitting. Elements beyond Kr have scalar-relativistic core potentials, and lighter ones no relativity.", "search": "The learned potential OrbMol-v2 searched each molecule's shapes, conformers and spins. It sought the path from random guesses with the bonds half made, and by drawing the free molecules together, and followed each saddle down on both sides. Isomers of one complex are taken to interconvert freely.", "structures": "The lowest few forms of each molecule and the lowest path's saddles were relaxed in ωB97X-D3(BJ), in def2-TZVP with def2-SVP on C and H. So were that path's intermediates, and the reactants' complex and the deepest one where the potential binds them by over 34 kJ/mol, in one whole spin. That functional also gave the harmonic vibrations (by finite differences), the dipoles, the Mayer bond orders and the Hirshfeld charges, whose free atoms are spherical, spin-restricted Hartree–Fock ones.", "energies": "Single points on those structures in def2-TZVPD, with no counterpoise correction. ωB97M-V is the main method, and each molecule has the spin that is lowest in it. Open shells are unrestricted, and so is a singlet saddle, pair's complex or molecule with a partly filled d shell, where ωB97X-D3(BJ) finds that lower. Those states were tested for stability only in that functional, from which the others start. The d⁰ molecules of Cr, Ru and Os were tested too, unless a doubt says otherwise, but are taken as open shells only where all four functionals prefer that by 8 kJ/mol or more, since exact exchange favours it. Other singlet molecules are restricted and untested. r²SCAN has no exact exchange, and usually puts barriers too low. Spin–orbit coupling is left out, but for the levels of free O, OH and halogen atoms, which are from separate first-order PBE0 runs in our DFT code.", "CCSD(T)": "On restricted Hartree–Fock orbitals with a frozen core, in def2-TZVPP, plus MP2's change on going to def2-QZVPP. It isn't extrapolated to a complete basis. Transition metals' outer s and p shells, and the d shells of Ga to Br and In to I, are correlated in these valence bases with no counterpoise correction, which overbinds their saddles and complexes (by up to 26 kJ/mol, or 39%, in a few tests in MP2).", "thermal_terms": "Ideal gases at 1 bar, of rigid rotors with unscaled harmonic vibrations, each in one conformer. The entropy of modes under about 100 cm⁻¹ is damped by Grimme's formula. All the methods share these terms.", "rates": "Transition-state theory from the free reactants over each saddle, with Eckart's tunnelling. That is in series with their meeting, as hard spheres 5 Å across, and with the products' parting, by detailed balance with such a meeting (or for a single product, with its falling apart at kT/h). They're forward rates, in the limit of high pressure, with any complex in a steady state. An error of 10 kJ/mol changes one eightfold at 300 °C. The shared entropies' error can be tenfold too, and isn't in the spread."}, "known_errors": ["Against measurements on small molecules, ωB97M-V missed three of our five marks. Its reaction enthalpies are off by 7 kJ/mol on average (8%) in 27 cases with no transition metal, which passed, and by 20 (24%) in 14 with one, which missed. Its 16 rates of abstraction are off threefold on average, which passed. Its 12 other rates are off twentyfold, and their changes between like cases by 106%, which missed. The worst are its only two of transition metals: Ti(NMe2)4 with NH3 is ten million times too slow, for no known reason, and Fe(CO)4 with H2, which changes spin, 20,000 times too fast. Its 20 activation energies are off by 7 kJ/mol (42%), which missed. In that order CCSD(T), which lacks that Ti case, is off by 6%, 16%, elevenfold, eightfold and 21%. Four more cases have no calculated rate. Nearly all the rates are of silanes and germanes, and none is of Mo, W, Ru, Rh or Ir, nor of an exchange between centres, a silylation, an addition to an oxo or a transfer of O.", "In 47 random cases with a rate, most of them small, a separate search from other random starts gave one over ten times higher in 1 (2%), by 300,000 times, and over ten times lower in 2.", "DFT refines only the potential's lowest saddle for a stage, unless that fails. "], "molecules": {"CoCl2": {"spin": "quartet", "reacting_bonds": ["Co–Cl 2.09 Å, order 1.13"], "charges_e": ["Co +0.44"], "dipole_D": 0.0, "symmetry_number": 2}, "CH3OH": {"spin": "singlet", "reacting_bonds": ["H–O 0.96 Å, order 0.98"], "dipole_D": 1.78, "symmetry_number": 1}, "Co(CH3O)Cl": {"spin": "quartet", "reacting_bonds": ["Co–O 1.72 Å, order 1.02"], "charges_e": ["Co +0.45"], "dipole_D": 2.95, "symmetry_number": 1}, "HCl": {"spin": "singlet", "reacting_bonds": ["H–Cl 1.28 Å, order 0.99"], "dipole_D": 1.26, "symmetry_number": 1}}, "reaction_enthalpy_at_298_K_kJ_mol": {"ωB97M-V": 60.5, "PW6B95-D3(BJ)": 59.8, "PBE0-D3(BJ)": 60.9, "r²SCAN-D4": 46.9, "CCSD(T)": 59.4, "range": "14.0 kJ/mol, 24% of their mean size", "signs": "agree"}, "of_which_zero_point_kJ_mol": -11.9, "reaction_entropy_at_298_K_J_mol_K": 13.9, "ωB97M-V_reaction_free_energy_at_1_bar_kJ_mol": {"100 °C": 55.6, "200 °C": 54.4, "300 °C": 53.2, "400 °C": 52.0}, "paths": [{"whole_spin": "quartet", "tries": 64, "path": "The lowest found. A lower one may exist.", "stages": [{"no_barrier": "On the potential the free products can fall together into the reactants' complex with no barrier. ωB97X-D3(BJ) single points at 22 places on that approach, from +7 to -168 kJ/mol over those molecules in their lowest spins, show none over 4 kJ/mol, though one between two of them wouldn't show, and that functional and basis tend to bind more than ωB97M-V does."}], "lowest_complexes_found": [{"what": "the reactants' complex", "enthalpy_over_the_free_reactants_at_298_K_kJ_mol": {"ωB97M-V": -89.2, "PW6B95-D3(BJ)": -85.5, "PBE0-D3(BJ)": -87.8, "r²SCAN-D4": -86.1, "range": "3.7 kJ/mol, 4% of their mean size", "signs": "agree"}, "entropy_at_298_K_J_mol_K": -120.8, "parting": ["Co–Cl 2.16 Å, order 0.94", "H–O 0.97 Å, order 0.95"], "forming": ["Co–O 2.06 Å, order 0.31", "H–Cl 2.90 Å, order 0.03"], "charge_on_the_first_reactants_atoms_e": -0.23, "spin_on_them": 2.94}]}], "rates": {"no_saddle": "The methods enter only by the reaction's free energy, so their agreement says nothing of the rate's error.", "°C": [100, 200, 300, 400], "log10_rate_constant_cm3_per_molecule_and_s": {"ωB97M-V": [-17.2, -15.3, -14.1, -13.3], "PW6B95-D3(BJ)": [-17.1, -15.3, -14.1, -13.2], "PBE0-D3(BJ)": [-17.2, -15.4, -14.2, -13.3], "r²SCAN-D4": [-15.3, -13.8, -12.9, -12.2], "CCSD(T)": [-17.0, -15.2, -14.0, -13.2], "range": [1.9, 1.6, 1.3, 1.1]}, "ωB97M-V_log10_chance_per_collision": [-7.8, -6.0, -4.9, -4.1], "ωB97M-V_limited_at_300_°C_by": "the products' parting, so this is only a ceiling, and the need to line up can make the real rate far lower"}, "doubts": ["Some of these results are doubtful; see the notes after them."], "notes_on_the_results": {"doubts": ["CCSD(T) is unsure for Co(CH3O)Cl, whose T1 diagnostic is 0.056."]}, "run_times": ["search over shapes, conformers and spins, with the learned potential OrbMol-v2, 4 runs (2 to 7 atoms): 10 to 19 s each on 4 vCPUs (AMD EPYC, Intel Xeon).", "ωB97X-D3(BJ) relaxations and vibrations, and single points in four functionals, in PySCF, 2 runs (3 to 7 atoms): 1,022 to 1,754 s each on 16 vCPUs (AMD EPYC).", "ωB97X-D3(BJ) relaxations and vibrations, and single points in four functionals, in PySCF, 2 runs (2 to 6 atoms): 8 to 31 s each on 4 vCPUs (AMD EPYC).", "search for a reaction's path, with the learned potential OrbMol-v2 (9 atoms): 301 s on 16 vCPUs (AMD EPYC).", "ωB97X-D3(BJ) single points along a path, in PySCF (9 atoms): 2,051 s on 8 vCPUs (AMD EPYC).", "ωB97X-D3(BJ) relaxation of a complex, its vibrations, and single points in four functionals, in PySCF (9 atoms): 1,526 s on 8 vCPUs (AMD EPYC).", "CCSD(T) in a triple-zeta basis, and MP2 in that and a quadruple-zeta one, in PySCF, 2 runs (3 to 7 atoms): 379 to 2,571 s each on 8 vCPUs (AMD EPYC, Intel Xeon).", "CCSD(T) in a triple-zeta basis, and MP2 in that and a quadruple-zeta one, in PySCF, 2 runs (2 to 6 atoms): 4 to 21 s each on 4 vCPUs (AMD EPYC)."]}